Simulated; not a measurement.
{"material": "Cmcm Hf₃AlN(021) on I-42d CuBS₂(101)", "family": "metals on semiconductors and insulators", "design": {"substrate": "CuBS2", "film": "Hf3AlN", "fit": 1}, "method": "One abrupt interface between two stoichiometric slabs in vacuum, at 0 K, with the film strained to the substrate. Indices are on the axes of each space group's standard setting. Each crystal was relaxed beforehand in r²SCAN+rVV10 in VASP. The learned potential PET-MAD ranked its faces and endings, and with D3 chose the arrangement, and but for magnetic metals and some other magnets set the film's thinning and inner displacements and each slab's far face, which DFT holds as they are. r²SCAN+rVV10 in our DFT code (PAW, 480 eV, dipole correction) relaxed up to 6 Å on each side of the interface, and the same atoms of each slab alone, for up to three pairs of endings. The values are those of the pair with the highest work of separation less the cost of its two cuts, which is the potential's less what the bare slabs gain in DFT. Band edges are those of the unstrained bulk crystals in HSE06, plus any spin–orbit shift from r²SCAN in VASP, lined up by the atoms' potentials in each slab's middle, and followed to the interface along any field there.", "check_against_measurements": {"summary": "The barriers were compared with published measurements on 249 pairs, whatever face was measured and with a pair's two barriers related by its measured gap, and were 0.45 eV off for electrons and 0.53 for holes (root mean square), with the largest misses on wide gaps. Their differences between two substrates under one metal beat predicting none, though for electrons only narrowly without the gaps of over 5 eV, but those between two metals on one substrate didn't: they were 0.44 eV off against 0.38, though 70% of those measured at 0.2 eV or more had the right sign. The works were compared with those of 62 pairs, mostly from liquid drops on ceramics or glass and then raised by 28% (the median by which the solid metals' calculated surface energies exceed their liquids' measured surface tensions), and were 0.76 J/m² too high on average, most of all on nitrides, SiC and diamond, and their differences were worse than predicting none (1.04 against 0.54 J/m²). The dipole is unchecked. Where two metals' barriers were calculated to differ by 0.65 eV or more, the measured difference was typically a third of that, so a ranking of metals is the calculation's, and may not hold in real contacts. The 25 electron barriers that were calculated at 0.6 eV or less, with 1.5 eV or more for holes, were 0.5 eV too low on average. About a fifth of the library was added after this comparison: most of its magnets, ordered alloys and semimetals, every crystal of over 24 atoms, and those with Pr, Nd or a noble gas. Eleven electron barriers with those metals, seven of them Cr's, were then 0.77 eV off, or 0.43 without Cr on BN, which was 2.2 eV too low. Three more were stopped unfinished.", "properties": {"electron barrier": {"bar": "missed, with an error in a change of substrate of 0.63 eV, against a bar of 0.40 and 1.31 for predicting no change", "least_change_taken_as_resolved": "0.65 eV"}, "hole barrier": {"bar": "missed, with an error in a change of substrate of 0.80 eV, against a bar of 0.40 and 1.71 for predicting no change", "least_change_taken_as_resolved": "0.8 eV"}}, "failed": {"a barrier's change between two metals on one substrate": "an error of 0.44 eV, against a bar of 0.40 and 0.38 for predicting no change", "work of separation": "an error in a change of 1.04 J/m², against a bar of 0.45 and 0.54 for predicting no change"}}, "known_limit": "Against measurements of liquid metals on crystals with a gap, this method's works of separation did worse than predicting no change. They are those of ideal, clean faces, and can be many times the measured ones, above all on diamond, SiC and nitrides. Our DFT code often warns that a k-mesh, which is shifted off Γ, lacks the crystal's symmetry. For 107 bulk crystals with that warning, the HSE06 gaps were within 0.1 eV of VASP's. Its effect on the slabs is untested.", "warnings": ["Nothing tests how far the two crystals would react in time, or whether this interface could be grown. Other faces, endings or oxygen contents can give very different values."], "caution": "Some of these results are doubtful; see the notes after them.", "substrate": {"formula": "CuBS2", "space_group": "I-42d", "lattice_lengths_A": [4.974, 4.974, 9.012], "face": "(101)", "cells_in_the_ending": 1, "outer_planes_before_relaxing": "Cu, S at 0.5 Å, Cu at 1.1 Å, S at 1.9 Å", "on_the_relaxed_bare_face": "each element's outermost atom lies at a depth of 0.0 Å for S, 0.1 Å for Cu and 1.8 Å for B", "hse06_gap_eV": 2.74, "r2scan_rvv10_gap_without_spin_orbit_coupling_eV": 1.91, "spin_orbit_coupling_included": true, "bare_ionisation_energy_eV": 5.6, "bare_electron_affinity_eV": 2.87}, "film": {"formula": "Hf3AlN", "space_group": "Cmcm", "lattice_lengths_A": [3.295, 11.325, 8.834], "face": "(021)", "cells_in_the_ending": 1, "outer_planes_before_relaxing": "Hf, Hf₂Al at 0.5 Å, N at 1.6 Å, Hf₂Al at 2.7 Å", "on_the_relaxed_bare_face": "each element's outermost atom lies at a depth of 0.0 Å for Hf, 0.2 Å for Al and 1.6 Å for N", "note": "The lattice lengths are the unstrained crystal's, and the bare levels the strained film's.", "bare_work_function_eV": 4.23}, "fit": "3 cells of Hf₃AlN(021) on 4 of CuBS₂(101), with [100] along [010], in 102.4 Å² and 250 atoms; the film is strained by +0.7% and −1.9% in the plane and +0.4% along its normal", "values": {"electron_barrier_eV": 1.23, "hole_barrier_eV": 1.5, "work_of_separation_J_per_m2": 2.56, "shortest_distance_across_A": 2.32, "interface_dipole_eV": 0.13}, "standard_errors": {}, "definitions": {"electron_barrier_eV": "The substrate's conduction edge less the Fermi level.", "hole_barrier_eV": "The Fermi level less the substrate's valence edge.", "work_of_separation_J_per_m2": "The energy to part the interface into two relaxed slabs, with the film still strained.", "shortest_distance_across_A": "The shortest distance between an atom of the substrate and one of the film.", "interface_dipole_eV": "How far joining raises the film's levels against the substrate's, from where a common vacuum level puts them."}, "search": ["the learned potential PET-MAD, with D3's dispersion, relaxed 96 placings of 6 pairs of endings, and has a work of separation of 2.72 J/m² for this one", "CuBS₂ ends, before relaxing and in one cell of its face, in Cu, S at 0.5 Å, Cu at 1.1 Å, S at 1.9 Å", "Hf₃AlN ends, before relaxing and in one cell of its face, in Hf, Hf₂Al at 0.5 Å, N at 1.6 Å, Hf₂Al at 2.7 Å"], "other_endings": ["in the same DFT with Hf₃AlN ending in N, Hf₂Al at 1.1 Å, Hf at 1.6 Å, N at 2.4 Å, which ranks 0.52 J/m² behind: electron barrier 1.35 eV, hole barrier 1.39 eV, dipole +0.26 eV and work of separation 2.12 J/m², with a bare work function of 4.47 eV for Hf₃AlN and N–Cu nearest across (its joined cell's furthest atom, of Cu, moved 1.92 Å; less sure, for a rearranged joined cell and the start of a reaction or of mixing)", "in the same DFT with CuBS₂ ending in S, B at 0.3 Å, S at 0.9 Å, B at 1.4 Å, which ranks 0.54 J/m² behind: electron barrier 1.10 eV, hole barrier 1.63 eV, dipole −0.52 eV and work of separation 2.02 J/m², with a bare ionisation energy of 6.38 eV for CuBS₂ and Al–B nearest across (its joined cell's furthest atom, of B, moved 0.68 Å; less sure, for the start of a reaction or of mixing)"], "bonding": "shortest distance across 2.32 Å (Al–Cu, the film's atom first); contacts within 1.17 times their covalent radii and 0.7 Å of both atoms' shortest: Al–Cu 5.9 per nm² at 2.32–2.70 Å, Al–S 1.0 per nm² at 2.45 Å, Hf–S 10.7 per nm² at 2.49–3.19 Å, Hf–Cu 17.6 per nm² at 2.57–3.14 Å", "structure": {"cell_A": [[9.949, 0.0, 0.0], [4.974, 10.294, 0.0], [0.0, 0.0, 50.4]], "symbols": "S B S B S Cu S Cu S B S B S Cu S Cu S B S B S Cu S Cu S B S B S Cu S Cu S B S B S Cu S Cu S B S B S Cu S Cu S B S B S Cu S Cu S B S B S Cu S Cu S B S B S Cu S Cu S B S B S Cu S Cu S B S B S Cu S Cu S B S B S Cu S Cu S B S B S Cu S Cu S B S B S Cu S Cu S B S B S Cu S Cu S B S B S Cu S Cu S B S B S Cu S Cu S B S B S Cu S Cu S B S B S Cu S Cu S B S B S Cu S Cu N Hf Al Hf Hf N Hf Hf Al Hf N Hf Al Hf Hf N Hf Hf Al Hf N Hf Al Hf Hf N Hf Hf Al Hf N Hf Al Hf Hf N Hf Hf Al Hf N Hf Al Hf Hf N Hf Hf Al Hf N Hf Al Hf Hf N Hf Hf Al Hf N Hf Al Hf Hf N Hf Hf Al Hf N Hf Al Hf Hf N Hf Hf Al Hf N Hf Al Hf Hf N Hf Hf Al Hf", "substrate_atoms": 160, "positions_from_the_learned_potential_A": [[6.19, 3.15, 7.57], [5.24, 4.5, 8.39], [3.47, 1.06, 8.2], [2.46, 2.56, 8.88], [3.65, 4.15, 9.22], [4.91, 0.73, 9.95], [1.52, 2.24, 10.53], [4.98, 3.86, 11.03], [3.73, 0.42, 11.84], [2.48, 1.87, 12.16], [3.47, 3.47, 12.69], [2.49, 5.06, 13.24], [1.24, 1.37, 13.55], [4.97, 3.08, 14.33], [6.48, 4.67, 14.87], [2.49, 1.11, 15.42], [3.73, 2.82, 16.19], [2.49, 4.28, 16.51], [0.98, 0.72, 17.05], [4.97, 2.31, 17.59], [6.22, 3.77, 17.91], [2.49, 0.34, 18.68], [3.99, 1.93, 19.23], [2.49, 3.51, 19.77], [1.24, 0.08, 20.55], [4.97, 1.54, 20.86], [5.96, 3.13, 21.4], [4.97, 4.72, 21.95], [3.73, 1.03, 22.26], [2.49, 2.74, 23.04], [3.99, 4.33, 23.62], [4.94, 0.77, 24.13], [1.28, 2.44, 24.95], [4.96, 3.93, 25.24], [3.57, 0.32, 25.84], [2.55, 1.89, 26.31], [3.79, 3.36, 26.74], [9.91, 0.04, 27.45], [1.8, 1.36, 28.07], [5.29, 5.85, 28.17], [8.67, 8.29, 7.57], [7.73, 9.65, 8.39], [5.95, 6.21, 8.2], [4.95, 7.71, 8.88], [6.14, 9.3, 9.22], [7.4, 5.88, 9.95], [4.0, 7.39, 10.53], [7.47, 9.0, 11.03], [6.22, 5.57, 11.84], [4.97, 7.02, 12.16], [5.96, 8.61, 12.69], [4.97, 10.2, 13.24], [3.73, 6.52, 13.55], [7.46, 8.23, 14.33], [8.97, 9.82, 14.87], [4.97, 6.26, 15.42], [6.22, 7.97, 16.19], [4.97, 9.43, 16.51], [3.47, 5.87, 17.05], [7.46, 7.46, 17.59], [8.71, 8.92, 17.91], [4.97, 5.49, 18.68], [6.48, 7.07, 19.23], [4.97, 8.66, 19.77], [3.73, 5.23, 20.55], [7.46, 6.69, 20.86], [8.44, 8.28, 21.4], [7.46, 9.86, 21.95], [6.22, 6.18, 22.26], [4.97, 7.89, 23.04], [6.5, 9.5, 23.59], [7.43, 5.87, 24.13], [13.62, 7.68, 24.79], [7.51, 9.1, 25.19], [5.89, 5.56, 25.81], [4.88, 7.26, 26.19], [6.24, 8.6, 26.56], [2.68, 5.13, 27.7], [3.63, 7.23, 27.67], [6.94, 9.33, 28.68], [11.16, 3.15, 7.57], [10.22, 4.5, 8.39], [8.44, 1.06, 8.2], [7.44, 2.56, 8.88], [8.63, 4.15, 9.22], [9.89, 0.73, 9.95], [6.49, 2.24, 10.53], [9.96, 3.86, 11.03], [8.7, 0.42, 11.84], [7.46, 1.87, 12.16], [8.44, 3.47, 12.69], [7.46, 5.06, 13.24], [6.22, 1.37, 13.55], [9.95, 3.08, 14.33], [11.46, 4.67, 14.87], [7.46, 1.11, 15.42], [8.71, 2.82, 16.19], [7.46, 4.28, 16.51], [5.96, 0.72, 17.05], [9.95, 2.31, 17.59], [11.19, 3.77, 17.91], [7.46, 0.34, 18.68], [8.97, 1.93, 19.23], [7.46, 3.51, 19.77], [6.22, 0.08, 20.55], [9.95, 1.54, 20.86], [10.93, 3.13, 21.4], [9.95, 4.72, 21.95], [8.71, 1.03, 22.26], [7.46, 2.74, 23.04], [8.99, 4.31, 23.61], [9.92, 0.76, 24.15], [6.2, 2.49, 24.86], [9.99, 3.93, 25.22], [8.4, 0.37, 25.8], [7.4, 1.96, 26.24], [8.69, 3.39, 26.61], [9.94, 10.14, 28.02], [6.56, 1.79, 27.94], [10.27, 4.64, 27.91], [13.65, 8.29, 7.57], [12.7, 9.65, 8.39], [10.93, 6.21, 8.2], [9.93, 7.71, 8.88], [11.11, 9.3, 9.22], [12.37, 5.88, 9.95], [8.98, 7.39, 10.53], [12.44, 9.0, 11.03], [11.19, 5.57, 11.84], [9.95, 7.02, 12.16], [10.93, 8.61, 12.69], [9.95, 10.2, 13.24], [8.71, 6.52, 13.55], [12.44, 8.23, 14.33], [13.94, 9.82, 14.87], [9.95, 6.26, 15.42], [11.19, 7.97, 16.19], [9.95, 9.43, 16.51], [8.44, 5.87, 17.05], [12.44, 7.46, 17.59], [13.68, 8.92, 17.91], [9.95, 5.49, 18.68], [11.46, 7.07, 19.23], [9.95, 8.66, 19.77], [8.71, 5.23, 20.55], [12.44, 6.69, 20.86], [13.42, 8.28, 21.4], [12.44, 9.86, 21.95], [11.19, 6.18, 22.26], [9.95, 7.89, 23.04], [11.43, 9.5, 23.57], [12.42, 5.9, 24.13], [8.67, 7.59, 24.85], [12.35, 9.1, 25.21], [10.94, 5.52, 25.82], [9.9, 7.18, 26.25], [11.09, 8.62, 26.61], [7.38, 4.96, 27.59], [8.95, 6.7, 27.95], [13.44, 9.17, 28.97], [5.2, 2.1, 42.83], [5.2, 0.16, 42.32], [10.17, 5.65, 42.03], [8.51, 7.91, 41.62], [3.54, 2.76, 41.86], [10.17, 9.0, 40.62], [8.51, 4.98, 39.75], [8.51, 10.15, 39.66], [5.2, 2.13, 39.49], [10.17, 7.5, 39.02], [10.17, 5.39, 38.31], [3.54, 3.3, 37.52], [8.51, 8.69, 37.12], [5.2, 0.67, 36.93], [8.52, 5.85, 36.86], [3.54, 1.75, 35.91], [10.17, 7.94, 34.95], [5.2, 2.83, 34.88], [10.18, 5.08, 34.73], [3.53, 0.2, 34.29], [8.5, 8.37, 33.51], [8.52, 6.25, 32.81], [5.19, 1.38, 32.38], [3.58, 3.68, 32.16], [10.16, 8.84, 32.14], [11.83, 4.79, 31.22], [3.52, 0.8, 30.21], [10.2, 5.84, 30.21], [8.9, 8.39, 29.68], [5.13, 3.4, 29.33], [1.89, 2.1, 42.83], [1.88, 0.16, 42.32], [6.86, 5.65, 42.03], [5.2, 7.91, 41.62], [10.18, 2.76, 41.86], [6.86, 9.0, 40.62], [5.19, 4.98, 39.75], [5.2, 10.15, 39.66], [1.88, 2.13, 39.49], [6.86, 7.5, 39.02], [6.85, 5.39, 38.31], [10.17, 3.3, 37.52], [5.2, 8.69, 37.12], [1.88, 0.67, 36.93], [5.2, 5.85, 36.86], [10.17, 1.75, 35.91], [6.86, 7.94, 34.95], [1.88, 2.83, 34.88], [6.84, 5.09, 34.7], [0.23, 0.21, 34.24], [5.21, 8.4, 33.47], [5.22, 6.31, 32.74], [1.89, 1.4, 32.32], [10.15, 3.64, 32.2], [6.93, 8.85, 31.98], [8.53, 4.71, 31.12], [10.1, 0.71, 30.2], [6.92, 5.85, 30.21], [5.33, 8.09, 29.93], [1.89, 3.3, 29.64], [8.52, 2.1, 42.83], [8.51, 0.16, 42.32], [3.54, 5.65, 42.03], [11.83, 7.91, 41.62], [6.86, 2.76, 41.86], [13.49, 9.0, 40.62], [11.83, 4.98, 39.75], [11.83, 10.15, 39.66], [8.52, 2.13, 39.49], [13.49, 7.5, 39.02], [3.54, 5.39, 38.31], [6.86, 3.3, 37.52], [11.83, 8.69, 37.12], [8.52, 0.67, 36.93], [11.83, 5.85, 36.86], [6.86, 1.75, 35.91], [13.49, 7.94, 34.95], [8.52, 2.83, 34.88], [3.57, 5.09, 34.7], [6.86, 0.2, 34.29], [11.84, 8.4, 33.52], [11.83, 6.28, 32.83], [8.48, 1.37, 32.34], [6.83, 3.63, 32.13], [13.47, 8.82, 32.01], [5.22, 4.77, 31.12], [6.8, 0.69, 30.21], [3.51, 5.96, 30.17], [11.58, 8.16, 29.94], [8.48, 3.16, 29.46]], "relaxed_positions_A": [[6.19, 3.15, 7.57], [5.24, 4.5, 8.39], [3.47, 1.06, 8.2], [2.46, 2.56, 8.88], [3.65, 4.15, 9.22], [4.91, 0.73, 9.95], [1.52, 2.24, 10.53], [4.98, 3.86, 11.03], [3.73, 0.42, 11.84], [2.48, 1.87, 12.16], [3.47, 3.47, 12.69], [2.49, 5.06, 13.24], [1.24, 1.37, 13.55], [4.97, 3.08, 14.33], [6.48, 4.67, 14.87], [2.49, 1.11, 15.42], [3.73, 2.82, 16.19], [2.49, 4.28, 16.51], [0.98, 0.72, 17.05], [4.97, 2.31, 17.59], [6.22, 3.77, 17.91], [2.49, 0.34, 18.68], [3.99, 1.93, 19.23], [2.49, 3.51, 19.77], [1.24, 0.08, 20.55], [4.97, 1.54, 20.86], [5.96, 3.13, 21.4], [4.97, 4.72, 21.95], [3.73, 1.03, 22.26], [2.49, 2.74, 23.04], [3.99, 4.33, 23.6], [4.95, 0.77, 24.12], [1.23, 2.44, 24.92], [4.97, 3.92, 25.23], [3.52, 0.34, 25.78], [2.51, 1.91, 26.27], [3.77, 3.35, 26.63], [9.93, 0.05, 27.57], [1.79, 1.47, 28.09], [5.36, 5.96, 28.31], [8.67, 8.29, 7.57], [7.73, 9.65, 8.39], [5.95, 6.21, 8.2], [4.95, 7.71, 8.88], [6.14, 9.3, 9.22], [7.4, 5.88, 9.95], [4.0, 7.39, 10.53], [7.47, 9.0, 11.03], [6.22, 5.57, 11.84], [4.97, 7.02, 12.16], [5.96, 8.61, 12.69], [4.97, 10.2, 13.24], [3.73, 6.52, 13.55], [7.46, 8.23, 14.33], [8.97, 9.82, 14.87], [4.97, 6.26, 15.42], [6.22, 7.97, 16.19], [4.97, 9.43, 16.51], [3.47, 5.87, 17.05], [7.46, 7.46, 17.59], [8.71, 8.92, 17.91], [4.97, 5.49, 18.68], [6.48, 7.07, 19.23], [4.97, 8.66, 19.77], [3.73, 5.23, 20.55], [7.46, 6.69, 20.86], [8.44, 8.28, 21.4], [7.46, 9.86, 21.95], [6.22, 6.18, 22.26], [4.97, 7.89, 23.04], [6.48, 9.49, 23.56], [7.4, 5.86, 24.15], [13.61, 7.66, 24.78], [7.48, 9.09, 25.17], [5.91, 5.53, 25.82], [4.88, 7.24, 26.2], [6.23, 8.61, 26.53], [3.03, 4.97, 27.97], [3.65, 7.19, 27.66], [7.18, 9.39, 28.57], [11.16, 3.15, 7.57], [10.22, 4.5, 8.39], [8.44, 1.06, 8.2], [7.44, 2.56, 8.88], [8.63, 4.15, 9.22], [9.89, 0.73, 9.95], [6.49, 2.24, 10.53], [9.96, 3.86, 11.03], [8.7, 0.42, 11.84], [7.46, 1.87, 12.16], [8.44, 3.47, 12.69], [7.46, 5.06, 13.24], [6.22, 1.37, 13.55], [9.95, 3.08, 14.33], [11.46, 4.67, 14.87], [7.46, 1.11, 15.42], [8.71, 2.82, 16.19], [7.46, 4.28, 16.51], [5.96, 0.72, 17.05], [9.95, 2.31, 17.59], [11.19, 3.77, 17.91], [7.46, 0.34, 18.68], [8.97, 1.93, 19.23], [7.46, 3.51, 19.77], [6.22, 0.08, 20.55], [9.95, 1.54, 20.86], [10.93, 3.13, 21.4], [9.95, 4.72, 21.95], [8.71, 1.03, 22.26], [7.46, 2.74, 23.04], [8.96, 4.31, 23.6], [9.89, 0.74, 24.17], [6.21, 2.47, 24.86], [9.94, 3.92, 25.24], [8.39, 0.34, 25.83], [7.37, 1.92, 26.28], [8.67, 3.31, 26.7], [9.68, 10.09, 27.87], [6.4, 1.63, 27.95], [10.6, 4.8, 28.02], [13.65, 8.29, 7.57], [12.7, 9.65, 8.39], [10.93, 6.21, 8.2], [9.93, 7.71, 8.88], [11.11, 9.3, 9.22], [12.37, 5.88, 9.95], [8.98, 7.39, 10.53], [12.44, 9.0, 11.03], [11.19, 5.57, 11.84], [9.95, 7.02, 12.16], [10.93, 8.61, 12.69], [9.95, 10.2, 13.24], [8.71, 6.52, 13.55], [12.44, 8.23, 14.33], [13.94, 9.82, 14.87], [9.95, 6.26, 15.42], [11.19, 7.97, 16.19], [9.95, 9.43, 16.51], [8.44, 5.87, 17.05], [12.44, 7.46, 17.59], [13.68, 8.92, 17.91], [9.95, 5.49, 18.68], [11.46, 7.07, 19.23], [9.95, 8.66, 19.77], [8.71, 5.23, 20.55], [12.44, 6.69, 20.86], [13.42, 8.28, 21.4], [12.44, 9.86, 21.95], [11.19, 6.18, 22.26], [9.95, 7.89, 23.04], [11.42, 9.49, 23.57], [12.39, 5.88, 24.17], [8.66, 7.58, 24.85], [12.35, 9.08, 25.23], [10.89, 5.49, 25.82], [9.88, 7.14, 26.24], [11.06, 8.58, 26.62], [7.32, 4.88, 27.68], [8.95, 6.59, 28.04], [13.51, 9.12, 28.98], [5.3, 2.15, 42.94], [5.3, 0.21, 42.43], [10.27, 5.7, 42.14], [8.61, 7.95, 41.73], [3.64, 2.81, 41.97], [10.27, 9.04, 40.73], [8.61, 5.03, 39.86], [8.61, 10.2, 39.78], [5.3, 2.18, 39.61], [10.27, 7.55, 39.13], [10.27, 5.44, 38.42], [3.64, 3.35, 37.64], [8.61, 8.74, 37.23], [5.3, 0.72, 37.04], [8.61, 5.9, 36.97], [3.64, 1.8, 36.02], [10.27, 7.99, 35.06], [5.3, 2.88, 34.99], [10.27, 5.13, 34.84], [3.62, 0.25, 34.38], [8.6, 8.41, 33.6], [8.61, 6.29, 32.91], [5.28, 1.42, 32.42], [3.68, 3.7, 32.31], [10.24, 8.89, 32.2], [11.93, 4.81, 31.33], [3.59, 0.77, 30.24], [10.3, 5.86, 30.34], [9.02, 8.38, 29.71], [5.22, 3.4, 29.48], [1.98, 2.15, 42.94], [1.98, 0.21, 42.43], [6.95, 5.7, 42.14], [5.3, 7.95, 41.73], [10.27, 2.81, 41.97], [6.95, 9.04, 40.73], [5.29, 5.03, 39.86], [5.3, 10.2, 39.78], [1.98, 2.18, 39.61], [6.96, 7.55, 39.13], [6.95, 5.44, 38.42], [10.27, 3.35, 37.64], [5.3, 8.74, 37.23], [1.98, 0.72, 37.04], [5.3, 5.9, 36.97], [10.27, 1.8, 36.02], [6.95, 7.99, 35.06], [1.98, 2.88, 34.99], [6.95, 5.13, 34.82], [0.33, 0.24, 34.36], [5.31, 8.43, 33.58], [5.33, 6.33, 32.89], [1.98, 1.44, 32.4], [10.25, 3.68, 32.34], [7.01, 8.87, 32.06], [8.65, 4.71, 31.22], [10.21, 0.69, 30.27], [7.01, 5.85, 30.31], [5.5, 8.15, 29.88], [2.01, 3.27, 29.79], [8.62, 2.15, 42.94], [8.61, 0.21, 42.43], [3.64, 5.7, 42.14], [11.93, 7.95, 41.73], [6.96, 2.81, 41.97], [13.59, 9.04, 40.73], [11.93, 5.03, 39.86], [11.93, 10.2, 39.78], [8.62, 2.18, 39.61], [13.59, 7.55, 39.13], [3.64, 5.44, 38.42], [6.96, 3.35, 37.64], [11.93, 8.74, 37.23], [8.61, 0.72, 37.04], [11.93, 5.9, 36.97], [6.96, 1.8, 36.02], [13.59, 7.99, 35.06], [8.61, 2.88, 34.99], [3.65, 5.15, 34.82], [6.95, 0.25, 34.38], [11.94, 8.45, 33.62], [11.92, 6.34, 32.93], [8.6, 1.41, 32.42], [6.94, 3.66, 32.25], [13.59, 8.86, 32.07], [5.3, 4.79, 31.24], [6.95, 0.71, 30.24], [3.61, 5.97, 30.34], [11.7, 8.15, 30.05], [8.63, 3.22, 29.54]], "largest_force_eV_per_A": 0.038}, "notes_on_the_results": {"warnings": ["The joined cell has rearranged, moving an atom of Cu in CuBS₂ by 2.8 Å, and another search could end elsewhere.", "The crystals have begun to react or mix, and the values include that. These atoms have lost at least half of their shortest bonds to their own crystal, and are bonded to the other: 1 Cu of CuBS₂ (from S to Al)."]}, "run_times": ["structure search with the learned potential PET-MAD and D3 (250 atoms): 1,007 s on 16 vCPUs (AMD EPYC).", "r²SCAN+rVV10 potentials and edges of a bulk crystal in our DFT code (8 atoms): 5 s on 16 vCPUs (AMD EPYC).", "HSE06 band edges of a bulk crystal in our DFT code (8 atoms): 9 s on 16 vCPUs (AMD EPYC).", "r²SCAN+rVV10 relaxation of a slab in our DFT code, 7 runs (90 to 250 atoms): 197 to 2,198 s each on 16 vCPUs (Intel Xeon).", "r²SCAN+rVV10 single point of a slab in our DFT code, 3 runs (250 atoms): 566 to 1,559 s each on 60 vCPUs (Intel Xeon).", "r²SCAN+rVV10 single point of a slab in our DFT code, 4 runs (90 to 160 atoms): 166 to 341 s each on 16 vCPUs (Intel Xeon)."]}